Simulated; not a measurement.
{"property": "wetting of a surface by a metal: the energies of its first pseudomorphic layers", "metal": "Pd", "substrate": "Mo(110)", "series": ["Whole layers on Mo(110), by the metal", "Whole layers of Pd, by the substrate"], "slab": "The slab was cut from the bulk crystal, and its lowest 2 atoms are held. Its cell has 8 atoms.", "method": "Plane-wave PAW DFT, with a dipole correction, a 17×15 k-mesh and 0.15 eV of Gaussian smearing, from which the energies are extrapolated to none. r²SCAN+rVV10 (cutoff 450 eV) chose the structures. PBEsol (420 eV), rev-vdW-DF2 (420 eV) and RPBE (420 eV) relaxed those again wherever they give a value, with no wider search. Each of these has its own lattice constant. In the DFT code each final energy had a search for lower electronic states with collinear spins, which doesn't try every magnetic order. There is no spin–orbit, zero-point or thermal term, and no vibrations were calculated. The free atom is in each method's lowest state, which needn't be the real atom's.", "search": "Each layer has one atom in the face's smallest cell. It was relaxed from each deep hollow of the best stack so far. Each method then relaxed the best again from a shifted start with no symmetry, while the other places may be saddles. The buried layer began as the first, with its atom and the substrate's top one swapped. The face's smallest cell allows nothing with a longer period, such as a slightly denser or looser layer, a dislocation, a ripple, or an alloy or antiferromagnetic order within a layer, any of which could lie lower. The clean face is unreconstructed too, which favours wetting where the real one reconstructs.", "definitions": "A layer's energy is the best stack's with it less the best without it, for each atom, over the unstrained bulk metal. If the first is negative, a whole layer is lower than large islands on this bare surface, so the metal wets it in equilibrium. If it's positive, this pseudomorphic layer alone doesn't wet.", "known_errors": "This method missed our own mark against measurements. In r²SCAN+rVV10 the first layer's sign gave the observed growth in 29 of 35 pairs, and wrongly said 'wets' in 1 and 'does not wet' in 5, while guessing that metals alone are wetted gets 29. Most of the latter misses are cobalt's. Real growth needn't be in equilibrium, and no nitride or carbide was among those pairs. On twelve of their own faces, metals' layers, which should be zero, were within 0.04 eV of it (about 1% of their cohesive energies). The smallest cell can hold a layer that isn't stable. Growing a stack layer by layer can miss a lower one. ", "doubts": ["Bulk Pd is magnetic in r²SCAN+rVV10 and RPBE, which the real metal isn't."], "layers'_energies_over_the_bulk_metal_eV": {"layer 1": {"r²SCAN+rVV10": -0.75, "PBEsol": -0.78, "rev-vdW-DF2": -0.78, "RPBE": -0.8}, "layer 2": {"r²SCAN+rVV10": 0.05, "PBEsol": 0.06, "rev-vdW-DF2": 0.04, "RPBE": 0.03}, "layer 3": {"r²SCAN+rVV10": 0.15, "PBEsol": 0.14, "rev-vdW-DF2": 0.13, "RPBE": 0.12}}, "agreement_on_the_sign": {"layer 1": "all 4 methods agree", "layer 2": "too close to tell, as a value is within 0.04 eV of zero", "layer 3": "all 4 methods agree"}, "first_layer's_change_of_the_surface_energy_J_per_m2": {"r²SCAN+rVV10": -1.72, "PBEsol": -1.8, "rev-vdW-DF2": -1.78, "RPBE": -1.79}, "first_layer's_binding_against_free_atoms_eV": {"r²SCAN+rVV10": 5.19, "PBEsol": 5.22, "rev-vdW-DF2": 4.8, "RPBE": 3.89}, "first_layer_buried_under_the_substrate's_top_layer_over_lying_on_it_eV": {"r²SCAN+rVV10": 1.07, "PBEsol": 0.99, "rev-vdW-DF2": 1.0, "RPBE": 1.08}, "free_atom's_unpaired_electrons": {"r²SCAN+rVV10": 0.0, "PBEsol": 0.0, "rev-vdW-DF2": 0.0, "RPBE": 0.0}, "bulk_metal_cohesive_energy_eV": {"r²SCAN+rVV10": 4.44, "PBEsol": 4.44, "rev-vdW-DF2": 4.02, "RPBE": 3.09}, "in_r²SCAN+rVV10": {"surface_cell_ang": [[2.722, 0.0], [1.815, 2.566]], "bulk_metal": "fcc, with a = 3.890 Å", "principal_strains_of_the_layers_percent": {"against its own fcc (111)": [14.3, -6.7], "against bcc (110) at the same volume per atom": [1.8, 1.8]}, "clean_slab": {"work_function_eV": 4.72}, "with 1 layer": {"neighbours_beneath_from_the_first_layer_up": ["2 Mo at 2.69 Å and 1 Mo at 2.71 Å"], "bader_charges_from_the_first_layer_up_e": [-0.35], "Hirshfeld_moments_from_the_first_layer_up_muB": [0.0], "top_layer's_d_band_centre_within_-10_to_8_eV_of_the_Fermi_level_eV": -2.55, "work_function_eV": 4.48, "atoms_ang": ["Mo 0.000 0.000 2.000", "Mo 0.907 1.283 4.223", "Mo -0.001 -0.001 6.449", "Mo 0.906 1.282 8.674", "Mo -0.003 -0.002 10.902", "Mo 0.902 1.283 13.123", "Mo -0.011 0.004 15.345", "Mo 0.880 1.300 17.537", "Pd 2.218 2.278 19.651"]}, "with 2 layers": {"neighbours_beneath_from_the_first_layer_up": ["2 Mo at 2.67 Å and 1 Mo at 2.73 Å", "2 Pd at 2.72 Å and 1 Pd at 2.92 Å"], "bader_charges_from_the_first_layer_up_e": [-0.26, -0.08], "Hirshfeld_moments_from_the_first_layer_up_muB": [0.0, 0.0], "top_layer's_d_band_centre_within_-10_to_8_eV_of_the_Fermi_level_eV": -1.66, "work_function_eV": 5.29, "atoms_ang": ["Mo 0.000 0.000 2.000", "Mo 0.907 1.283 4.223", "Mo -0.001 -0.001 6.449", "Mo 0.907 1.281 8.674", "Mo -0.001 -0.004 10.902", "Mo 0.905 1.280 13.121", "Mo -0.012 0.003 15.346", "Mo 0.880 1.297 17.552", "Pd 2.183 2.298 19.658", "Pd 3.329 3.412 21.855"]}, "with 3 layers": {"neighbours_beneath_from_the_first_layer_up": ["2 Mo at 2.69 Å and 1 Mo at 2.72 Å", "2 Pd at 2.73 Å and 1 Pd at 2.84 Å, and straight above Mo at a depth of 4.32 Å", "2 Pd at 2.71 Å and 1 Pd at 2.83 Å"], "top_layer's_other_places_over_this_one_eV": {"1 Pd at 2.70 Å, 1 Pd at 2.71 Å and 1 Pd at 2.84 Å": 0.01}, "bader_charges_from_the_first_layer_up_e": [-0.28, -0.01, -0.03], "Hirshfeld_moments_from_the_first_layer_up_muB": [0.0, 0.0, 0.0], "top_layer's_d_band_centre_within_-10_to_8_eV_of_the_Fermi_level_eV": -1.65, "work_function_eV": 5.22, "atoms_ang": ["Mo 0.000 0.000 2.000", "Mo 0.907 1.283 4.223", "Mo 0.003 0.004 6.449", "Mo 0.913 1.291 8.674", "Mo 0.009 0.012 10.902", "Mo 0.918 1.301 13.124", "Mo 0.003 0.028 15.347", "Mo 0.898 1.324 17.542", "Pd 2.229 2.310 19.662", "Pd 2.799 3.834 21.858", "Pd 6.098 5.348 24.025"]}, "with the buried layer": {"top_atoms_ang": ["Mo 0.914 1.284 13.127", "Mo 0.006 0.002 15.316", "Pd 0.534 1.555 17.529", "Mo 1.901 2.516 19.687"]}}, "run_times": ["r²SCAN+rVV10 relaxation of a bulk metal in the DFT code, 2 runs (1 atoms): 9 s each on 8 vCPUs (AMD EPYC).", "r²SCAN+rVV10 relaxation of a clean slab (8 atoms): 81 s on 16 vCPUs (AMD EPYC).", "r²SCAN+rVV10 relaxation of whole layers, with the search for lower states, in the DFT code, 10 runs (9 to 11 atoms): 175 to 670 s each on 8 vCPUs (AMD EPYC).", "r²SCAN+rVV10 relaxation of whole layers from a shifted start, with no symmetry, in the DFT code, 4 runs (9 to 11 atoms): 47 to 190 s each on 8 vCPUs (AMD EPYC).", "PBEsol relaxation of a bulk metal in the DFT code, 2 runs (1 atoms): 7 s each on 8 vCPUs (AMD EPYC).", "PBEsol relaxation of a clean slab (8 atoms): 17 s on 16 vCPUs (AMD EPYC).", "PBEsol relaxation of whole layers, with the search for lower states, in the DFT code, 4 runs (9 to 11 atoms): 79 to 175 s each on 8 vCPUs (AMD EPYC).", "PBEsol relaxation of whole layers from a shifted start, with no symmetry, in the DFT code, 4 runs (9 to 11 atoms): 52 to 113 s each on 8 vCPUs (AMD EPYC, Intel Xeon).", "rev-vdW-DF2 relaxation of a bulk metal in the DFT code, 2 runs (1 atoms): 7 to 9 s each on 8 vCPUs (AMD EPYC).", "rev-vdW-DF2 relaxation of a clean slab (8 atoms): 16 s on 16 vCPUs (AMD EPYC).", "rev-vdW-DF2 relaxation of whole layers, with the search for lower states, in the DFT code, 4 runs (9 to 11 atoms): 84 to 170 s each on 8 vCPUs (AMD EPYC).", "rev-vdW-DF2 relaxation of whole layers from a shifted start, with no symmetry, in the DFT code, 4 runs (9 to 11 atoms): 36 to 88 s each on 8 vCPUs (AMD EPYC).", "RPBE relaxation of a bulk metal in the DFT code, 2 runs (1 atoms): 7 to 12 s each on 8 vCPUs (AMD EPYC).", "RPBE relaxation of a clean slab (8 atoms): 15 s on 16 vCPUs (AMD EPYC).", "RPBE relaxation of whole layers, with the search for lower states, in the DFT code, 4 runs (9 to 11 atoms): 82 to 135 s each on 8 vCPUs (AMD EPYC).", "RPBE relaxation of whole layers from a shifted start, with no symmetry, in the DFT code, 4 runs (9 to 11 atoms): 29 to 113 s each on 8 vCPUs (AMD EPYC).", "r²SCAN+rVV10 single point of a clean slab, with the search for lower states, in the DFT code (8 atoms): 79 s on 16 vCPUs (AMD EPYC).", "r²SCAN+rVV10 states of a free atom in the DFT code (1 atoms): 108 s on 8 vCPUs (AMD EPYC).", "PBEsol single point of a clean slab, with the search for lower states, in the DFT code (8 atoms): 32 s on 16 vCPUs (AMD EPYC).", "PBEsol states of a free atom in the DFT code (1 atoms): 14 s on 8 vCPUs (AMD EPYC).", "rev-vdW-DF2 single point of a clean slab, with the search for lower states, in the DFT code (8 atoms): 39 s on 16 vCPUs (AMD EPYC).", "rev-vdW-DF2 states of a free atom in the DFT code (1 atoms): 28 s on 8 vCPUs (AMD EPYC).", "RPBE single point of a clean slab, with the search for lower states, in the DFT code (8 atoms): 37 s on 16 vCPUs (AMD EPYC).", "RPBE states of a free atom in the DFT code (1 atoms): 18 s on 8 vCPUs (AMD EPYC)."]}